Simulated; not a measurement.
{"property": "segregation of a dopant, solute or vacancy to a planar fault", "host": "IrAl", "host_structure": "B2", "fault": "antiphase boundary on (1 1 0), with a shift of 1/2[1 -1 1]", "guest": "Si on a site of Ir", "series": ["Guests on sites of Ir at the antiphase boundary on (1 1 0), with a shift of 1/2[1 -1 1] in B2 IrAl"], "definition": "A segregation energy is that of the cell with the guest at a site, less that with it at the reference, 11.7 Å from the fault's middle. A negative one means that the fault binds the guest. As the clean fault relaxed, its two sides moved 0.7 Å sideways from the ideal structure's.", "method": "r²SCAN, with plane waves and PAW, in a fixed periodic cell of 132 sites, in which the faults lie 23 Å apart and the guest 8.5 Å from its images. The learned potential PET-MAD, which knows no charge, relaxed 15 starts, with the guest or its neighbours pushed off each site. r²SCAN relaxed every atom, from each ideal site and from a form off it, keeping each start's symmetry. The plane waves faded out smoothly about a cutoff of 570 eV, with Gaussian smearing of 0.2 eV, and energies are taken to zero width. It was relaxed on 3×3×1 k-points, and its energy is on 9×8×2. The DFT code's search for lower electronic states ran on each final structure, on the coarser mesh, and included magnetic ones. PBEsol and RPBE repeated the main sites as single points on r²SCAN's structures, at 330 and 330 eV. The structures were scaled by 0.999 for PBEsol and 1.013 for RPBE, which brings the pure host to that functional's own volume. There is no spin–orbit coupling, and no vibration or temperature. Neighbours are listed out to 3.16 Å, or to 1.22 times the nearest one's distance if that is more.", "known_errors": "These segregation energies haven't been checked against measurements. Wider or longer cells, or denser k-meshes, moved the energies of ten substitutional solutes in nonmagnetic elemental metals by 0.005 eV (5%) on average, and at most by 0.02. Larger cells weren't tried in compounds. A search with three times the starts and no symmetry changed one of 13 cases drawn at random, none of them an interstitial, by over 0.01 eV. That was Ni in TiN, by 0.06, which can leave its site in several directions. A metal's expansion is an estimate, corrected by the finer mesh's stress and a guessed stiffness, and can differ by 0.05 Å from its relaxed structure's.", "segregation_energy_on_the_site_nearest_the_fault's_middle_eV": {"r2SCAN": -1.266, "PBEsol": -1.156, "RPBE": -1.083}, "agreement": "The methods agree on the sign. They span 0.183, or 16% of their mean size.", "sites": [{"height_ang": 1.15, "segregation_energy_eV": {"r2SCAN": -1.266, "PBEsol": -1.156, "RPBE": -1.083}, "r2SCAN": {"without_the_guest": {"neighbours_ang": "2 Al at 2.535, 1 Al at 2.554, 2 Al at 2.563, 2 Al at 2.625, 1 Ir at 2.917, 4 Ir at 2.994, 1 Ir at 3.076", "bader_charge_e": -2.39}, "neighbours_ang": "1 Al at 2.455, 1 Ir at 2.502, 1 Al at 2.592, 1 Ir at 2.600, 1 Al at 2.640, 1 Al at 2.707, 1 Ir at 2.753, 1 Al at 2.756, 1 Al at 2.812, 1 Al at 2.923", "move_off_the_site_ang": 0.47, "bader_charge_e": -0.64, "segregation_on_the_coarser_mesh_eV": -1.306}}, {"height_ang": 3.26, "segregation_energy_eV": {"r2SCAN": -0.483, "PBEsol": -0.397, "RPBE": -0.37}, "r2SCAN": {"without_the_guest": {"neighbours_ang": "2 Al at 2.547, 2 Al at 2.590, 2 Al at 2.597, 2 Al at 2.670, 1 Ir at 2.917, 1 Ir at 2.967, 3 Ir at 2.994, 1 Ir at 3.076", "bader_charge_e": -2.28}, "neighbours_ang": "1 Ir at 2.520, 1 Al at 2.551, 1 Al at 2.560, 1 Al at 2.639, 2 Al at 2.651, 1 Al at 2.662, 1 Ir at 2.741, 1 Al at 2.783, 1 Al at 2.793, 1 Ir at 2.948, 1 Ir at 2.996", "move_off_the_site_ang": 0.37, "bader_charge_e": -0.51, "segregation_on_the_coarser_mesh_eV": -0.497}}, {"height_ang": 5.36, "segregation_energy_eV": {"r2SCAN": -0.118}, "r2SCAN": {"without_the_guest": {"neighbours_ang": "2 Al at 2.567, 4 Al at 2.593, 2 Al at 2.641, 1 Ir at 2.967, 1 Ir at 2.980, 4 Ir at 2.994", "bader_charge_e": -2.27}, "neighbours_ang": "1 Al at 2.559, 1 Al at 2.568, 1 Al at 2.627, 2 Al at 2.636, 1 Al at 2.645, 1 Ir at 2.680, 1 Al at 2.722, 1 Al at 2.734, 1 Ir at 2.747, 1 Ir at 2.929, 1 Ir at 2.982", "move_off_the_site_ang": 0.26, "bader_charge_e": -0.66, "segregation_on_the_coarser_mesh_eV": -0.134}}, {"height_ang": 9.58, "segregation_energy_eV": {"r2SCAN": 0.001}, "r2SCAN": {"without_the_guest": {"neighbours_ang": "4 Al at 2.590, 2 Al at 2.593, 2 Al at 2.604, 2 Ir at 2.986, 4 Ir at 2.993", "bader_charge_e": -2.31}, "neighbours_ang": "2 Al at 2.594, 2 Al at 2.614, 2 Al at 2.628, 1 Al at 2.652, 1 Al at 2.657, 1 Ir at 2.871, 1 Ir at 2.912, 1 Ir at 2.941, 1 Ir at 2.963, 1 Ir at 3.043, 1 Ir at 3.087", "move_off_the_site_ang": 0.09, "bader_charge_e": -0.82, "segregation_on_the_coarser_mesh_eV": -0.003}}, {"height_ang": 11.69, "role": "the reference", "stands_at_eV": 0.0, "r2SCAN": {"without_the_guest": {"neighbours_ang": "8 Al at 2.594, 2 Ir at 2.987, 4 Ir at 2.993", "bader_charge_e": -2.31}, "neighbours_ang": "7 Al at 2.620, 1 Al at 2.623, 2 Ir at 2.952, 3 Ir at 2.980, 1 Ir at 2.984", "move_off_the_site_ang": 0.0, "bader_charge_e": -0.84}}], "relaxation_volume_at_the_reference_from_the_cell's_pressure_r2SCAN_ang3": 2.2, "clean_fault_r2SCAN": {"energy_mJ_per_m2": 576, "expansion_along_the_normal_ang": 0.19, "volume_for_each_site_ang3": 13.52}, "perfect_crystal_r2SCAN": {"space_group": "Pm-3m (221)", "unstrained_cell_to_which_the_indices_refer": {"a_ang": 2.994, "b_ang": 2.994, "c_ang": 2.994, "alpha": 90.0, "beta": 90.0, "gamma": 90.0}, "bulk_modulus_at_fixed_shape_and_sites_GPa": 250}, "structures_r2SCAN": {"about": "The atoms are those nearest the guest, in Å from it, with z along the fault's normal.", "cell_ang": [[0.0, 8.467, 0.0], [-8.981, 0.0, 0.0], [-1.497, 0.723, 23.471]], "at_a_height_of_1.15_ang": ["Si 0.000 0.000 0.000", "Al 0.141 1.378 -2.027", "Ir -1.361 -0.879 -1.907", "Al -1.426 -2.135 0.353", "Ir 1.599 -0.843 -1.869", "Al -1.330 2.254 0.340", "Al 1.707 -2.070 0.358", "Ir -2.715 0.138 0.433", "Al 1.630 2.196 0.340", "Al -1.324 0.056 2.480", "Al 1.635 0.057 2.423", "Ir 3.136 0.145 0.430", "Ir 0.152 -2.031 2.482", "Ir 0.161 2.151 2.546", "Al 0.146 -2.973 -1.856", "Al -2.855 1.281 -1.862", "Al 3.151 1.282 -1.855", "Al 0.139 -0.769 -3.998", "Ir 0.164 -4.109 0.443", "Ir -1.365 3.371 -1.975", "Ir 1.649 3.362 -1.959", "Ir -2.837 -2.070 2.538", "Ir -2.832 2.148 2.528", "Ir -1.371 1.336 -4.090", "Ir 3.146 -2.063 2.533", "Al -2.880 -2.970 -1.878", "Ir 3.144 2.147 2.527", "Ir 1.651 1.338 -4.086", "Ir 0.157 0.031 4.620", "Al 3.148 -2.956 -1.871"], "at_the_reference": ["Si 0.000 0.000 0.000", "Al 1.507 2.141 0.001", "Al -1.506 2.142 0.001", "Al -1.506 -2.142 -0.001", "Al 1.507 -2.143 -0.002", "Al -1.505 0.000 -2.146", "Al 1.506 -0.001 2.146", "Al -1.507 -0.001 2.146", "Al 1.508 0.000 -2.146", "Ir -2.952 0.000 0.000", "Ir 2.953 -0.001 0.000", "Ir 0.001 2.108 -2.104", "Ir -0.001 -2.109 2.104", "Ir 0.000 2.111 2.107", "Ir 0.001 -2.112 -2.108", "Ir -0.001 -0.004 4.224", "Ir 0.002 0.003 -4.225", "Ir 2.993 2.115 2.113", "Ir -2.993 2.117 -2.112", "Ir -2.992 -2.116 -2.114", "Ir -2.994 2.115 2.113", "Ir -2.994 -2.118 2.112", "Ir 2.995 2.116 -2.112", "Ir 2.993 -2.118 2.112", "Ir 0.000 4.233 0.000", "Ir 2.995 -2.116 -2.114"]}, "run_times": ["r²SCAN relaxation of the perfect crystal, in the DFT code (2 atoms): 17 s on 8 vCPUs (AMD EPYC).", "a search of a boundary's structures on the learned potential PET-MAD (22 atoms): 32 s on 16 vCPUs (AMD EPYC).", "r²SCAN relaxation of a fault, with single points of it and of the perfect crystal, in the DFT code (22 atoms): 722 s on 16 vCPUs (AMD EPYC).", "a search of a guest's sites and forms on the learned potential PET-MAD (132 atoms): 38 s on 16 vCPUs (Intel Xeon).", "r²SCAN runs of the wide cell without a guest, in the DFT code, 2 runs (132 atoms): 350 to 1,190 s each on 16 vCPUs (Intel Xeon).", "r²SCAN relaxation and single point of a guest at one site, in the DFT code, 9 runs (132 atoms): 761 to 1,972 s each on 32 vCPUs (AMD EPYC, AMD EPYC 9755, Intel Xeon).", "r²SCAN relaxation and single point of a guest at one site, in the DFT code (132 atoms): 1,317 s on 16 vCPUs (AMD EPYC).", "PBEsol search for the perfect crystal's volume, in the DFT code (2 atoms): 5 s on 8 vCPUs (AMD EPYC).", "PBEsol single points on r²SCAN's structures, in the DFT code, 3 runs (132 atoms): 484 to 572 s each on 16 vCPUs (Intel Xeon, Intel Xeon 6975P-C).", "RPBE search for the perfect crystal's volume, in the DFT code (2 atoms): 6 s on 8 vCPUs (AMD EPYC).", "RPBE single points on r²SCAN's structures, in the DFT code, 3 runs (132 atoms): 556 to 612 s each on 16 vCPUs (AMD EPYC, Intel Xeon 6975P-C)."]}